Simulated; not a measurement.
{"formula": "YTa6Cl18", "space_group": "R-3", "property": "orbital make-up of the electronic states", "method": {"name": "r²SCAN+rVV10, with Löwdin's projections of the states", "program": "our DFT code", "known_error": "In our tests on 61 crystals, our DFT code and VASP agreed within 0.05 eV on a centre and 1 point on a share nine times in ten, but another choice of orbitals often changes a share by 10 to 60% of itself, and typically moves a centre by 0.1 eV, or by 0.3 for an early metal's d and 0.7 for a metal's p."}, "notes": ["Our DFT code projects the states on free atoms' orbitals, made orthogonal by Löwdin's method, and our own script averages over energy, so counts and shares are approximate.", "A shell's centre is the mean energy of the middle 80% of its filled states, over all its element's atoms, and its marks are the means around their 10% and 90% points. Its count includes its share of the bonds, so a formally empty shell has one too.", "Energies are from the valence-band top, and states are counted down to −17 eV. A shell may have gaps between its marks, so its centre is a mean and needn't be a level. Weight in a distant band can pull a mark far out, and the centre too.", "The shares of the highest filled and the lowest empty state are means over any states that are degenerate with them. Those within 0.3 eV can differ, since a flatter band nearby can outweigh that state.", "The rest of the states lies in shells that aren't named, such as most elements' outer s, or in no orbital, as between the atoms. Most metals' empty p shells aren't projected on, so their neighbours' counts and shares take in part of that weight.", "The d shell of Y is wide enough to take in part of the neighbours' states, so its weight in the filled states can be too high.", "These states are calculated without spin–orbit coupling, which would split Ta 5d.", "The remaining notes are on the crystal's structure and ground state.", "r²SCAN+rVV10 can choose the wrong magnetic order, or give one to a crystal that really has none."], "caution": "The crystal's structure or ground state is in some doubt; see the notes after the results.", "values": {"filled_shells": {"Y 4d": {"electrons_per_atom": 1.6, "centre_eV": null, "lower_mark_eV": null, "upper_mark_eV": -3.2}, "Ta 5d": {"electrons_per_atom": 3.5, "centre_eV": -3.39, "lower_mark_eV": -6.5, "upper_mark_eV": -1.2}, "Cl 3p": {"electrons_per_atom": 5.3, "centre_eV": -4.64, "lower_mark_eV": -6.4, "upper_mark_eV": -3.0}}, "shares_within_0.3_eV_of_the_valence_band_top_percent": {"Ta 5d": 60, "Cl 3p": 35, "the rest": 5}, "shares_within_0.3_eV_of_the_conduction_band_bottom_percent": {"Ta 5d": 62, "Cl 3p": 33, "the rest": 5}, "shares_of_the_highest_filled_state_percent": {"Ta 5d": 60, "Cl 3p": 35, "the rest": 5}, "shares_of_the_lowest_empty_state_percent": {"Ta 5d": 62, "Cl 3p": 33, "the rest": 5}}, "structure": {"cell": {"a": 9.226, "c": 25.247}, "sites": [["Y", "3a", 0, 0, 0], ["Ta", "18f", 0.0402, 0.1984, 0.547], ["Cl", "18f", 0.032, 0.2488, 0.9398], ["Cl", "18f", 0.047, 0.233, 0.3896], ["Cl", "18f", 0.0552, 0.247, 0.1673]], "relaxed_in": "r²SCAN+rVV10", "starting_structure": "a guess, made by putting other elements into another crystal's structure, and relaxing or resizing it with learned potentials"}, "ground_state": {"method": "r²SCAN+rVV10", "program": "our DFT code", "energy_above_hull_meV_per_atom": 0, "magnetic_order": "antiferromagnetic", "kind_of_order_is_decided_in_this_method": false}, "notes_on_the_results": {"notes": ["Part of Y 4d lies far down, among the s bands, which pull its lower mark down to −16.2 eV, and can pull its centre too, which comes out at −5.92 eV, so neither is given as a value.", "The remaining notes are on the crystal's structure and ground state.", "The magnetic order is undecided, since the lowest states are too close to rank with confidence. Each spin is spread over several atoms or lies between them. The spin density's absolute value adds up to 1.15 μB per formula unit, and the moments within atomic spheres, without their signs, to 0.57. The state that counts as parallel spins has a net moment of 1.00 μB per formula unit.", "The gap depends on the order: in r²SCAN+rVV10 and on the same k-points, another state, with a net moment of 1.0 μB per formula unit, has a gap that is 0.06 eV narrower.", "The ground state's band edges weren't searched for again with spin–orbit coupling, so its gap with that may be too wide.", "In r²SCAN+rVV10, a gap as narrow as this crystal's is often half the real one, or less."]}, "run_times": {"this_property": ["Our DFT code, r²SCAN+rVV10 single point with density of states (50 atoms, 4×4×4 k-mesh, 8×8×8 k-mesh for the density of states, spin-polarised): 7.5 min on 16 vCPUs (Intel Xeon)."]}}